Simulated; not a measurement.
{"material": "P6₃/mmc MoSe₂(0001) on I4/mmm Sr₂TiO₄(001)", "family": "junctions of semiconductors and insulators", "design": {"substrate": "Sr2TiO4", "film": "MoSe2", "fit": 1}, "method": "One abrupt interface between two stoichiometric slabs in vacuum, at 0 K, with the film strained to the substrate. Indices are on the axes of each space group's standard setting. Each crystal was relaxed beforehand in r²SCAN+rVV10 in VASP. The learned potential PET-MAD ranked its faces and endings, and with D3 chose the arrangement, and but for magnetic metals and some other magnets set the film's thinning and inner displacements and each slab's far face, which DFT holds as they are. r²SCAN+rVV10 in our DFT code (PAW, 480 eV, dipole correction) relaxed up to 6 Å on each side of the interface, and the same atoms of each slab alone, for up to three pairs of endings. The values are those of the pair with the highest work of separation less the cost of its two cuts, which is the potential's less what the bare slabs gain in DFT. Band edges are those of the unstrained bulk crystals in HSE06, plus any spin–orbit shift from r²SCAN in VASP, lined up by the atoms' potentials in each slab's middle, and followed to the interface along any field there.", "check_against_measurements": {"summary": "The valence offsets were compared with published measurements on 103 pairs, whatever face was measured, and the conduction offsets on 40, many of them derived from measured gaps. They were 0.91 and 0.93 eV off (root mean square). Half of the valence offsets were within 0.38 eV, but 19 missed by over 1 eV, and the worst by 3.9 eV. Sorted afterwards, those with a face that is said to be made neutral by a partly filled plane, or with a warning of a field, did no better than predicting no change, and those with a gap of over 6 eV were about 1.2 eV off. The work and the dipole are unchecked. About a fifth of the library was added after this comparison: most of its magnets, ordered alloys and semimetals, every crystal of over 24 atoms, and those with Pr, Nd or a noble gas.", "properties": {"valence offset": {"bar": "missed, with a mean error in a change of 0.92 eV, against a bar of 0.35 and 1.76 for predicting no change", "least_change_taken_as_resolved": "0.95 eV"}, "conduction offset": {"bar": "missed, with a mean error in a change of 0.70 eV, against a bar of 0.35 and 1.42 for predicting no change", "least_change_taken_as_resolved": "0.95 eV"}}}, "known_limit": "Our DFT code often warns that a k-mesh, which is shifted off Γ, lacks the crystal's symmetry. For 107 bulk crystals with that warning, the HSE06 gaps were within 0.1 eV of VASP's. Its effect on the slabs is untested.", "warnings": ["Nothing tests how far the two crystals would react in time, or whether this interface could be grown. Other faces, endings or oxygen contents can give very different values."], "substrate": {"formula": "Sr2TiO4", "space_group": "I4/mmm", "lattice_lengths_A": [3.881, 3.881, 12.579], "face": "(001)", "cells_in_the_ending": 1, "outer_planes_before_relaxing": "SrO, TiO₂ at 2.0 Å", "on_the_relaxed_bare_face": "each element's outermost atom lies at a depth of 0.0 Å for O, 0.2 Å for Sr and 1.9 Å for Ti", "hse06_gap_eV": 3.53, "r2scan_rvv10_gap_without_spin_orbit_coupling_eV": 2.43, "spin_orbit_coupling_included": true, "bare_ionisation_energy_eV": 4.86, "bare_electron_affinity_eV": 1.32}, "film": {"formula": "MoSe2", "space_group": "P6_3/mmc", "lattice_lengths_A": [3.31, 3.31, 13.126], "face": "(0001)", "cells_in_the_ending": 1, "outer_planes_before_relaxing": "Se, Mo at 1.7 Å", "on_the_relaxed_bare_face": "each element's outermost atom lies at a depth of 0.0 Å for Se and 1.7 Å for Mo", "note": "The lattice lengths are the unstrained crystal's, and the bare levels the strained film's.", "hse06_gap_eV": 1.4, "r2scan_rvv10_gap_without_spin_orbit_coupling_eV": 1.0, "spin_orbit_coupling_included": true, "bare_ionisation_energy_eV": 5.28, "bare_electron_affinity_eV": 3.88}, "fit": "5 cells of MoSe₂(0001) on 3 of Sr₂TiO₄(001), with [1-100] along [1-10], in 45.2 Å² and 123 atoms; the film is strained by −0.5% and −4.3% in the plane and +1.3% along its normal", "values": {"valence_offset_eV": 0.18, "conduction_offset_eV": -1.95, "work_of_separation_J_per_m2": 0.44, "shortest_distance_across_A": 3.29, "interface_dipole_eV": 0.61, "alignment": "straddling (type I), with the lower conduction edge in MoSe₂ and the higher valence edge in MoSe₂"}, "standard_errors": {}, "definitions": {"valence_offset_eV": "The film's valence edge less the substrate's.", "conduction_offset_eV": "The film's conduction edge less the substrate's.", "work_of_separation_J_per_m2": "The energy to part the interface into two relaxed slabs, with the film still strained.", "shortest_distance_across_A": "The shortest distance between an atom of the substrate and one of the film.", "interface_dipole_eV": "How far joining raises the film's levels against the substrate's, from where a common vacuum level puts them."}, "search": ["the learned potential PET-MAD, with D3's dispersion, relaxed 32 placings, and has a work of separation of 0.63 J/m² for this one", "Sr₂TiO₄ ends, before relaxing and in one cell of its face, in SrO, TiO₂ at 2.0 Å", "MoSe₂ ends, before relaxing and in one cell of its face, in Se, Mo at 1.7 Å"], "other_endings": [], "bonding": "shortest distance across 3.29 Å (Se–O, the film's atom first); contacts within 1.17 times their covalent radii and 0.7 Å of both atoms' shortest: Se–Sr 11.1 per nm² at 3.44–3.60 Å", "structure": {"cell_A": [[3.881, 3.881, 0.0], [-7.763, 3.881, 0.0], [0.0, 0.0, 56.0]], "symbols": "O Sr Ti O O Sr O O Sr Ti O O Sr O O Sr Ti O O Sr O O Sr Ti O O Sr O O Sr Ti O O Sr O O Sr Ti O O Sr O O Sr Ti O O Sr O O Sr Ti O O Sr O O Sr Ti O O Sr O Se Mo Se Se Mo Se Se Mo Se Se Mo Se Se Mo Se Se Mo Se Se Mo Se Se Mo Se Se Mo Se Se Mo Se Se Mo Se Se Mo Se Se Mo Se Se Mo Se Se Mo Se Se Mo Se Se Mo Se Se Mo Se Se Mo Se Se Mo Se", "substrate_atoms": 63, "positions_from_the_learned_potential_A": [[-3.89, 3.88, 6.57], [-1.94, 5.83, 6.74], [-3.88, 3.89, 8.51], [-1.94, 3.88, 8.52], [-3.88, 5.82, 8.52], [-1.94, 5.82, 10.37], [-3.89, 3.88, 10.52], [-1.94, 5.82, 12.84], [-3.88, 3.88, 12.99], [-1.94, 5.82, 14.83], [-3.88, 5.82, 14.83], [-1.94, 3.88, 14.83], [-3.88, 3.88, 16.66], [-1.94, 5.82, 16.81], [-3.88, 3.87, 19.11], [-1.94, 5.82, 19.3], [-3.88, 3.88, 21.15], [-1.94, 3.88, 21.11], [-3.88, 5.82, 21.12], [-1.94, 5.81, 22.96], [-3.86, 3.89, 23.05], [3.87, 3.88, 6.57], [1.95, 1.95, 6.74], [0.0, 0.0, 8.51], [-5.83, 3.88, 8.52], [-0.0, 1.94, 8.52], [1.94, 1.94, 10.37], [3.88, 3.88, 10.52], [1.94, 1.94, 12.84], [-7.76, 3.88, 12.99], [1.94, 1.94, 14.83], [0.0, 1.94, 14.83], [-5.82, 3.88, 14.83], [0.0, 0.0, 16.66], [1.94, 1.94, 16.81], [-3.88, 7.76, 19.11], [-5.82, 5.82, 19.3], [-3.88, 7.76, 21.15], [-5.82, 3.88, 21.12], [0.0, 1.94, 21.11], [1.93, 1.94, 22.96], [0.01, 0.02, 23.05], [-0.01, 3.88, 6.57], [-1.94, 1.95, 6.74], [0.0, 3.89, 8.51], [1.94, 3.88, 8.52], [-0.0, 5.82, 8.52], [-1.94, 1.94, 10.37], [-0.0, 3.88, 10.52], [-1.94, 1.94, 12.84], [0.0, 3.88, 12.99], [-1.94, 1.94, 14.83], [-3.88, 1.94, 14.83], [1.94, 3.88, 14.83], [0.0, 3.88, 16.66], [-1.94, 1.94, 16.81], [0.01, 3.89, 19.11], [-1.94, 1.94, 19.3], [-0.0, 3.88, 21.15], [1.94, 3.88, 21.13], [-3.87, 1.94, 21.13], [-1.93, 1.94, 22.96], [-0.02, 3.86, 23.05], [-0.87, 5.32, 49.43], [0.93, 4.8, 47.75], [-0.87, 5.32, 46.07], [0.96, 4.82, 42.78], [-0.84, 5.34, 41.09], [0.96, 4.82, 39.41], [-0.85, 5.34, 36.13], [0.95, 4.81, 34.44], [-0.85, 5.34, 32.76], [0.98, 4.84, 29.47], [-0.82, 5.36, 27.8], [0.99, 4.84, 26.12], [-7.08, 3.77, 49.43], [-5.28, 3.24, 47.75], [-7.08, 3.77, 46.07], [-5.25, 3.26, 42.78], [-7.05, 3.79, 41.09], [-5.25, 3.26, 39.41], [-7.06, 3.78, 36.13], [-5.26, 3.26, 34.44], [-7.06, 3.78, 32.76], [-5.23, 3.28, 29.47], [-7.03, 3.81, 27.79], [-5.23, 3.28, 26.12], [-3.97, 4.55, 49.43], [-2.17, 4.02, 47.75], [-3.97, 4.55, 46.07], [-2.14, 4.04, 42.78], [-3.95, 4.57, 41.09], [-2.15, 4.04, 39.41], [-3.96, 4.56, 36.13], [-2.15, 4.03, 34.44], [-3.96, 4.56, 32.76], [-2.12, 4.06, 29.47], [-3.92, 4.58, 27.8], [-2.12, 4.06, 26.12], [-1.64, 2.22, 49.43], [0.16, 1.69, 47.75], [-1.64, 2.22, 46.07], [0.18, 1.71, 42.78], [-1.62, 2.24, 41.09], [0.18, 1.71, 39.41], [-1.63, 2.23, 36.13], [0.17, 1.7, 34.44], [-1.63, 2.23, 32.76], [0.21, 1.73, 29.47], [-1.59, 2.26, 27.79], [0.21, 1.73, 26.12], [1.46, 2.99, 49.43], [-4.5, 6.35, 47.75], [1.46, 2.99, 46.07], [-4.47, 6.37, 42.78], [1.49, 3.01, 41.09], [-4.47, 6.37, 39.41], [1.48, 3.01, 36.13], [-4.48, 6.36, 34.44], [1.48, 3.01, 32.76], [-4.45, 6.39, 29.47], [1.51, 3.04, 27.8], [-4.45, 6.38, 26.12]], "relaxed_positions_A": [[-3.89, 3.88, 6.57], [-1.94, 5.83, 6.74], [-3.88, 3.89, 8.51], [-1.94, 3.88, 8.52], [-3.88, 5.82, 8.52], [-1.94, 5.82, 10.37], [-3.89, 3.88, 10.52], [-1.94, 5.82, 12.84], [-3.88, 3.88, 12.99], [-1.94, 5.82, 14.83], [-3.88, 5.82, 14.83], [-1.94, 3.88, 14.83], [-3.88, 3.88, 16.66], [-1.94, 5.82, 16.81], [-3.88, 3.88, 19.12], [-1.94, 5.82, 19.27], [-3.88, 3.88, 21.13], [-1.94, 3.88, 21.11], [-3.88, 5.82, 21.12], [-1.95, 5.82, 22.92], [-3.87, 3.89, 23.07], [3.87, 3.88, 6.57], [1.95, 1.95, 6.74], [0.0, 0.0, 8.51], [-5.83, 3.88, 8.52], [-0.0, 1.94, 8.52], [1.94, 1.94, 10.37], [3.88, 3.88, 10.52], [1.94, 1.94, 12.84], [-7.76, 3.88, 12.99], [1.94, 1.94, 14.83], [0.0, 1.94, 14.83], [-5.82, 3.88, 14.83], [0.0, 0.0, 16.66], [1.94, 1.94, 16.81], [-3.88, 7.76, 19.12], [-5.82, 5.82, 19.27], [-3.88, 7.76, 21.13], [-5.82, 3.88, 21.12], [0.0, 1.94, 21.11], [1.93, 1.94, 22.92], [0.01, 0.01, 23.07], [-0.01, 3.88, 6.57], [-1.94, 1.95, 6.74], [0.0, 3.89, 8.51], [1.94, 3.88, 8.52], [-0.0, 5.82, 8.52], [-1.94, 1.94, 10.37], [-0.0, 3.88, 10.52], [-1.94, 1.94, 12.84], [0.0, 3.88, 12.99], [-1.94, 1.94, 14.83], [-3.88, 1.94, 14.83], [1.94, 3.88, 14.83], [0.0, 3.88, 16.66], [-1.94, 1.94, 16.81], [0.01, 3.89, 19.12], [-1.94, 1.94, 19.28], [0.0, 3.88, 21.13], [1.94, 3.88, 21.13], [-3.88, 1.94, 21.13], [-1.93, 1.95, 22.92], [-0.02, 3.86, 23.08], [-0.81, 5.38, 49.31], [0.99, 4.85, 47.63], [-0.81, 5.38, 45.95], [1.02, 4.87, 42.66], [-0.78, 5.4, 40.97], [1.02, 4.87, 39.29], [-0.79, 5.39, 36.01], [1.01, 4.86, 34.32], [-0.79, 5.39, 32.64], [0.98, 4.84, 29.43], [-0.82, 5.37, 27.74], [0.98, 4.84, 26.06], [-7.02, 3.82, 49.31], [-5.22, 3.3, 47.63], [-7.02, 3.82, 45.95], [-5.19, 3.32, 42.66], [-6.99, 3.84, 40.97], [-5.19, 3.32, 39.29], [-7.0, 3.84, 36.01], [-5.2, 3.31, 34.32], [-7.0, 3.84, 32.64], [-5.23, 3.28, 29.43], [-7.03, 3.81, 27.74], [-5.23, 3.29, 26.06], [-3.91, 4.6, 49.31], [-2.11, 4.07, 47.63], [-3.92, 4.6, 45.95], [-2.09, 4.09, 42.66], [-3.89, 4.62, 40.97], [-2.09, 4.09, 39.29], [-3.9, 4.61, 36.01], [-2.1, 4.09, 34.32], [-3.9, 4.61, 32.64], [-2.12, 4.06, 29.43], [-3.93, 4.59, 27.74], [-2.13, 4.06, 26.06], [-1.59, 2.27, 49.31], [0.21, 1.74, 47.63], [-1.59, 2.27, 45.95], [0.24, 1.76, 42.66], [-1.56, 2.29, 40.97], [0.24, 1.76, 39.29], [-1.57, 2.29, 36.01], [0.23, 1.76, 34.32], [-1.57, 2.29, 32.64], [0.21, 1.73, 29.43], [-1.59, 2.26, 27.75], [0.21, 1.73, 26.06], [1.52, 3.05, 49.31], [-4.44, 6.4, 47.63], [1.52, 3.05, 45.95], [-4.42, 6.42, 42.66], [1.54, 3.07, 40.97], [-4.42, 6.42, 39.29], [1.53, 3.06, 36.01], [-4.43, 6.42, 34.32], [1.54, 3.06, 32.64], [-4.45, 6.39, 29.43], [1.51, 3.04, 27.74], [-4.45, 6.39, 26.06]], "largest_force_eV_per_A": 0.038}, "run_times": ["structure search with the learned potential PET-MAD and D3 (123 atoms): 169 s on 16 vCPUs (AMD EPYC).", "r²SCAN+rVV10 potentials and edges of a bulk crystal in our DFT code, 2 runs (6 to 7 atoms): 4 to 5 s each on 16 vCPUs (AMD EPYC).", "HSE06 band edges of a bulk crystal in our DFT code, 2 runs (6 to 7 atoms): 5 to 9 s each on 16 vCPUs (AMD EPYC).", "r²SCAN+rVV10 relaxation of a slab in our DFT code, 3 runs (60 to 123 atoms): 60 to 613 s each on 16 vCPUs (AMD EPYC, Intel Xeon).", "r²SCAN+rVV10 single point of a slab in our DFT code, 3 runs (60 to 123 atoms): 51 to 233 s each on 16 vCPUs (AMD EPYC, Intel Xeon)."]}